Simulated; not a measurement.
{"formula": "Ba3YIrO6", "space_group": "R-3c", "property": "Bader charges", "method": {"name": "r²SCAN, with Bader's analysis of the density", "program": "our DFT code", "known_error": "In our tests on over 100 crystals, our DFT code's and VASP's mean charges of an element differed by 0.01 e in the median, and by about 0.3 e at most, in perchlorates, where our DFT code's match a calculation with all the electrons."}, "notes": ["A Bader charge is not an oxidation state: in a salt it's usually smaller, and in an alloy it also counts how the atoms share the space.", "Our own script averages the atoms' charges, and gives any maximum of the density on a bond between two like atoms of a non-metal or metalloid to those atoms.", "The values leave out spin–orbit coupling.", "The remaining notes are on the crystal's structure and ground state.", "In our tests on compounds of Rh, Ir, Pd, Pt or Au with oxygen or a halogen, the gap in r²SCAN was typically 30 to 50% narrower than HSE06's, which may itself be too wide.", "With spin–orbit coupling a gap in r²SCAN is usually too narrow, so it needn't be nearer the real one than the gap without."], "structure": {"cell": {"a": 10.286, "c": 11.64}, "sites": [["Ba", "18e", 0.3675, 0, 0.25], ["Y", "6a", 0, 0, 0.25], ["Ir", "6b", 0, 0, 0], ["O", "36f", 0.0184, 0.1684, 0.3857]], "relaxed_in": "r²SCAN", "starting_structure": "a guess, made by putting other elements into another crystal's structure, and relaxing or resizing it with learned potentials"}, "values": {"mean_charges_e": {"Ba": 1.53, "Y": 2.1, "Ir": 1.24, "O": -1.32}, "mean_basin_volumes_Å3": {"Ba": 22.9, "Y": 13.1, "Ir": 13.3, "O": 13.8}}, "ground_state": {"method": "r²SCAN", "program": "our DFT code", "energy_above_hull_meV_per_atom": 0, "magnetic_order": "none"}, "run_times": {"this_property": ["Our DFT code, r²SCAN single point with Bader charges (22 atoms, 112 k-points): 32 s on 4 vCPUs (AMD EPYC)."]}}